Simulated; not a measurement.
{"material": "R3m Sb₂TeSe₂(0001) on R-3m NaErS₂(0001)", "family": "junctions of semiconductors and insulators", "design": {"substrate": "NaErS2", "film": "Sb2TeSe2", "fit": 1}, "method": "One abrupt interface between two stoichiometric slabs in vacuum, at 0 K, with the film strained to the substrate. Indices are on the axes of each space group's standard setting. Each crystal was relaxed beforehand in r²SCAN+rVV10 in VASP. The learned potential PET-MAD ranked its faces and endings, and with D3 chose the arrangement, and but for magnetic metals and some other magnets set the film's thinning and inner displacements and each slab's far face, which DFT holds as they are. r²SCAN+rVV10 in our DFT code (PAW, 480 eV, dipole correction) relaxed up to 6 Å on each side of the interface, and the same atoms of each slab alone, for up to three pairs of endings. The values are those of the pair with the highest work of separation less the cost of its two cuts, which is the potential's less what the bare slabs gain in DFT. Band edges are those of the unstrained bulk crystals in HSE06, plus any spin–orbit shift, lined up by the atoms' potentials in each slab's middle, and followed to the interface along any field there. The spin–orbit shifts of Sb₂TeSe₂ are HSE06's own, on that build. They're how far the whole zone's edges move, against the mean potential, when the coupling is turned on. The spin–orbit shifts of NaErS₂ are from r²SCAN in VASP. A bare slab's levels follow its field only until a band edge reaches the Fermi level, but the dipole follows it all the way, as the joined cell's levels do.", "check_against_measurements": {"summary": "The valence offsets were compared with published measurements on 103 pairs, whatever face was measured, and the conduction offsets on 40, many of them derived from measured gaps. They were 0.91 and 0.93 eV off (root mean square). Half of the valence offsets were within 0.38 eV, but 19 missed by over 1 eV, and the worst by 3.9 eV. Sorted afterwards, those with a face that is said to be made neutral by a partly filled plane, or with a warning of a field, did no better than predicting no change, and those with a gap of over 6 eV were about 1.2 eV off. The work and the dipole are unchecked. About a fifth of the library was added after this comparison: most of its magnets, ordered alloys and semimetals, every crystal of over 24 atoms, and those with Pr, Nd or a noble gas.", "properties": {"valence offset": {"bar": "missed, with a mean error in a change of 0.92 eV, against a bar of 0.35 and 1.76 for predicting no change", "least_change_taken_as_resolved": "0.95 eV"}, "conduction offset": {"bar": "missed, with a mean error in a change of 0.70 eV, against a bar of 0.35 and 1.42 for predicting no change", "least_change_taken_as_resolved": "0.95 eV"}}}, "known_limit": "Where our DFT code holds a lanthanide's 4f shell in the core, it uses pslibrary's PAW files with an added f projector. That projector was set by agreement with VASP, so a repeat in VASP isn't wholly independent. Our DFT code often warns that a k-mesh, which is shifted off Γ, lacks the crystal's symmetry. For 107 bulk crystals with that warning, the HSE06 gaps were within 0.1 eV of VASP's. Its effect on the slabs is untested.", "warnings": ["The 4f electrons of Er are held in the core, as for a trivalent atom, by pslibrary's PAW files with an added f projector that was set by agreement with VASP.", "Nothing tests how far the two crystals would react in time, or whether this interface could be grown. Other faces, endings or oxygen contents can give very different values."], "caution": "Some of these results are doubtful; see the notes after them.", "substrate": {"formula": "NaErS2", "space_group": "R-3m", "lattice_lengths_A": [3.914, 3.914, 19.637], "face": "(0001)", "cells_in_the_ending": 2, "outer_planes_before_relaxing": "Na, S₂ at 1.8 Å", "on_the_relaxed_bare_face": "each element's outermost atom lies at a depth of 0.0 Å for Na, 1.4 Å for S and 2.9 Å for Er", "hse06_gap_eV": 3.14, "r2scan_rvv10_gap_without_spin_orbit_coupling_eV": 2.64, "spin_orbit_coupling_included": true, "bare_ionisation_energy_eV": 3.64, "bare_electron_affinity_eV": 0.5}, "film": {"formula": "Sb2TeSe2", "space_group": "R3m", "lattice_lengths_A": [4.113, 4.113, 29.757], "face": "(0001)", "cells_in_the_ending": 1, "outer_planes_before_relaxing": "Te, Sb at 1.8 Å", "on_the_relaxed_bare_face": "each element's outermost atom lies at a depth of 0.0 Å for Te, 1.9 Å for Sb and 3.8 Å for Se", "note": "The lattice lengths are the unstrained crystal's, and the bare levels the strained film's.", "hse06_gap_eV": 0.33, "r2scan_rvv10_gap_without_spin_orbit_coupling_eV": 0.57, "spin_orbit_coupling_included": true, "bare_ionisation_energy_eV": null, "bare_electron_affinity_eV": null}, "fit": "2 cells of Sb₂TeSe₂(0001) on 2 of NaErS₂(0001), with [1-210] along [11-20], in 26.5 Å² and 54 atoms; the film is strained by −4.9% and −4.9% in the plane and +5.6% along its normal", "values": {"valence_offset_eV": -0.35, "conduction_offset_eV": -3.15, "work_of_separation_J_per_m2": 0.35, "shortest_distance_across_A": 3.3, "interface_dipole_eV": 0.78, "alignment": "a broken gap (type III), with the lower conduction edge in Sb₂TeSe₂ and the higher valence edge in NaErS₂"}, "standard_errors": {"valence_offset_eV": 0.1, "conduction_offset_eV": 0.1, "interface_dipole_eV": 0.1}, "definitions": {"valence_offset_eV": "The film's valence edge less the substrate's.", "conduction_offset_eV": "The film's conduction edge less the substrate's.", "work_of_separation_J_per_m2": "The energy to part the interface into two relaxed slabs, with the film still strained.", "shortest_distance_across_A": "The shortest distance between an atom of the substrate and one of the film.", "interface_dipole_eV": "How far joining raises the film's levels against the substrate's, from where a common vacuum level puts them.", "standard_errors": "Rough allowances for tied endings, a field in a slab, charge in r²SCAN's bands or a semimetal's gap on the k-mesh. They aren't statistical, and leave out the method's own error."}, "search": ["the learned potential PET-MAD, with D3's dispersion, relaxed 32 placings, and has a work of separation of 0.45 J/m² for this one", "NaErS₂(0001) is made neutral by a partly filled outer plane, and ends, before relaxing and in 2 cells of its face, in Na, S₂ at 1.8 Å", "Sb₂TeSe₂ ends, before relaxing and in one cell of its face, in Te, Sb at 1.8 Å", "the potential has no spin, and was given Y in place of Er"], "other_endings": [], "bonding": "shortest distance across 3.30 Å (Te–Na, the film's atom first); contacts within 1.17 times their covalent radii and 0.7 Å of both atoms' shortest: Te–Na 11.3 per nm² at 3.30–3.32 Å", "structure": {"cell_A": [[-1.957, 3.39, 0.0], [-5.871, -3.39, 0.0], [0.0, 0.0, 64.0]], "symbols": "Na S S Er Er S S Na Na S S Er Er S S Na Na S S Er Er S S Na Se Sb Se Sb Te Se Sb Se Sb Te Se Sb Se Sb Te Se Sb Se Sb Te Se Sb Se Sb Te Se Sb Se Sb Te", "substrate_atoms": 24, "positions_from_the_learned_potential_A": [[-3.94, -0.02, 7.14], [-5.87, -1.13, 8.56], [-1.96, -1.13, 8.5], [-1.94, 1.14, 10.04], [-3.94, -2.27, 10.09], [-3.9, 0.01, 11.59], [-0.02, -0.01, 11.59], [-3.91, 2.26, 13.37], [-5.87, -1.13, 13.37], [-5.87, 1.13, 15.15], [-1.96, 1.13, 15.15], [-1.96, 3.39, 16.65], [-3.91, -0.0, 16.65], [-3.91, 2.26, 18.14], [-5.87, -1.13, 18.14], [-1.96, 1.13, 19.92], [-5.87, 1.13, 19.92], [-3.93, -0.0, 21.67], [-5.85, -3.38, 21.67], [-5.89, -1.14, 23.24], [-1.94, -1.12, 23.2], [-1.96, 1.14, 24.71], [-3.91, -2.25, 24.74], [-3.89, 0.02, 26.2], [-0.05, -0.0, 56.86], [-2.01, 1.12, 55.26], [-5.92, -1.14, 53.34], [-0.05, -0.01, 51.39], [-3.96, -2.26, 49.53], [-5.92, -1.13, 46.38], [-0.05, -0.0, 44.77], [-3.96, -2.26, 42.87], [-5.92, -1.14, 40.92], [-0.05, -0.01, 39.06], [-3.96, -2.26, 35.9], [-5.92, -1.13, 34.3], [-0.05, -0.0, 32.39], [-3.98, -2.27, 30.34], [-5.96, -1.15, 28.53], [-3.96, -0.0, 56.86], [-3.96, -2.27, 55.26], [-2.01, -1.14, 53.34], [-3.96, -0.01, 51.39], [-2.01, 1.12, 49.53], [-2.0, -1.13, 46.38], [-3.96, -0.0, 44.77], [-2.01, 1.13, 42.87], [-2.0, -1.14, 40.92], [-3.96, -0.01, 39.06], [-2.0, 1.13, 35.9], [-2.01, -1.13, 34.3], [-3.95, 0.0, 32.39], [-2.0, 1.13, 30.51], [-1.97, -1.11, 28.61]], "relaxed_positions_A": [[-3.94, -0.02, 7.14], [-5.87, -1.13, 8.56], [-1.96, -1.13, 8.5], [-1.94, 1.14, 10.04], [-3.94, -2.27, 10.09], [-3.9, 0.01, 11.59], [-0.02, -0.01, 11.59], [-3.91, 2.26, 13.37], [-5.87, -1.13, 13.37], [-5.87, 1.13, 15.15], [-1.96, 1.13, 15.15], [-1.96, 3.39, 16.65], [-3.91, 0.0, 16.65], [-3.91, 2.26, 18.14], [-5.87, -1.13, 18.14], [-1.96, 1.13, 19.92], [-5.87, 1.13, 19.92], [-3.92, -0.0, 21.73], [-5.86, -3.38, 21.72], [-5.89, -1.14, 23.23], [-1.93, -1.11, 23.21], [-1.95, 1.14, 24.71], [-3.92, -2.26, 24.73], [-3.89, 0.02, 26.12], [-0.04, -0.0, 56.77], [-2.0, 1.13, 55.17], [-5.92, -1.14, 53.25], [-0.04, -0.01, 51.3], [-3.96, -2.26, 49.43], [-5.91, -1.13, 46.28], [-0.04, -0.0, 44.67], [-3.96, -2.26, 42.78], [-5.91, -1.14, 40.82], [-0.04, -0.0, 38.96], [-3.96, -2.26, 35.81], [-5.91, -1.13, 34.2], [-0.04, -0.0, 32.31], [-3.99, -2.28, 30.2], [-5.99, -1.17, 28.41], [-3.96, -0.0, 56.77], [-3.96, -2.26, 55.17], [-2.0, -1.14, 53.25], [-3.95, -0.01, 51.3], [-2.0, 1.13, 49.43], [-2.0, -1.13, 46.28], [-3.96, -0.0, 44.67], [-2.0, 1.13, 42.78], [-2.0, -1.14, 40.82], [-3.96, -0.0, 38.96], [-2.0, 1.13, 35.81], [-2.0, -1.13, 34.2], [-3.96, -0.0, 32.27], [-2.01, 1.12, 30.48], [-1.96, -1.11, 28.54]], "largest_force_eV_per_A": 0.031}, "notes_on_the_results": {"warnings": ["NaErS₂'s bare levels, and so the dipole, are those of its partly filled plane, and may be far from a real surface's. So may the line-up, where the crystals hardly bond.", "The slab of Sb₂TeSe₂ carries a field, by which its levels are put 0.64 eV lower at the interface than in its middle. The values are less sure for that.", "In the slab of Sb₂TeSe₂, the elements' potentials have shifted from the bulk's by amounts that differ by 0.31 eV, and their mean places its edges.", "Alone, the slab of Sb₂TeSe₂ has states deep in its gap, as a face that isn't fully reconstructed does. Its bare levels, the dipole and the work may therefore be far from a real surface's, and so may the line-up where the crystals hardly bond.", "Spin–orbit coupling may close or invert Sb₂TeSe₂'s gap, so its edges may be out by a few tenths of an eV.", "The gap is broken only by edges that were corrected afterwards, with no charge allowed to follow.", "The comparison with measurements had no search of the whole zone, and took every spin–orbit shift from r²SCAN, so it doesn't test how the edges of Sb₂TeSe₂ are found here."], "why_null": "Values of bare_ionisation_energy_eV and bare_electron_affinity_eV that aren't known to be sound are left out."}, "run_times": ["structure search with the learned potential PET-MAD and D3 (54 atoms): 88 s on 16 vCPUs (AMD EPYC).", "r²SCAN+rVV10 potentials and edges of a bulk crystal in our DFT code, 2 runs (4 to 5 atoms): 5 to 6 s each on 16 vCPUs (AMD EPYC).", "HSE06 band edges of a bulk crystal in our DFT code (4 atoms): 14 s on 16 vCPUs (AMD EPYC).", "HSE06 band edges of a bulk crystal in our DFT code (5 atoms): 21 s on 16 vCPUs (Intel Xeon).", "r²SCAN+rVV10 relaxation of a slab in our DFT code, 3 runs (24 to 54 atoms): 61 to 324 s each on 16 vCPUs (Intel Xeon).", "r²SCAN+rVV10 single point of a slab in our DFT code, 3 runs (24 to 54 atoms): 20 to 193 s each on 16 vCPUs (Intel Xeon).", "HSE06 band edges of NaErS₂, at listed points and over the zone, in our DFT code (4 atoms): 7 s on 16 vCPUs (Intel Xeon).", "HSE06 band edges of Sb₂TeSe₂, at listed points and over the zone, in our DFT code (5 atoms): 22 s on 16 vCPUs (Intel Xeon).", "HSE06 band edges of Sb₂TeSe₂ over the zone, without and with spin–orbit coupling, each started from r²SCAN, in our DFT code (5 atoms): 251 s on 16 vCPUs (Intel Xeon)."]}